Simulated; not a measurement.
{"material": "P6₃/mmc WS₂(0001) on R-3m Bi₂GeTe₄(0001)", "family": "junctions of semiconductors and insulators", "design": {"substrate": "Bi2GeTe4", "film": "WS2", "fit": 1}, "method": "One abrupt interface between two stoichiometric slabs in vacuum, at 0 K, with the film strained to the substrate. Indices are on the axes of each space group's standard setting. Each crystal was relaxed beforehand in r²SCAN+rVV10 in VASP. The learned potential PET-MAD ranked its faces and endings, and with D3 chose the arrangement, and but for magnetic metals and some other magnets set the film's thinning and inner displacements and each slab's far face, which DFT holds as they are. r²SCAN+rVV10 in our DFT code (PAW, 480 eV, dipole correction) relaxed up to 6 Å on each side of the interface, and the same atoms of each slab alone, for up to three pairs of endings. The values are those of the pair with the highest work of separation less the cost of its two cuts, which is the potential's. Band edges are those of the unstrained bulk crystals in HSE06, plus any spin–orbit shift, lined up by the atoms' potentials in each slab's middle, and followed to the interface along any field there. The spin–orbit shifts of Bi₂GeTe₄ are HSE06's own, on that build. They're how far the whole zone's edges move, against the mean potential, when the coupling is turned on. The spin–orbit shifts of WS₂ are from r²SCAN in VASP.", "check_against_measurements": {"summary": "The valence offsets were compared with published measurements on 103 pairs, whatever face was measured, and the conduction offsets on 40, many of them derived from measured gaps. They were 0.91 and 0.93 eV off (root mean square). Half of the valence offsets were within 0.38 eV, but 19 missed by over 1 eV, and the worst by 3.9 eV. Sorted afterwards, those with a face that is said to be made neutral by a partly filled plane, or with a warning of a field, did no better than predicting no change, and those with a gap of over 6 eV were about 1.2 eV off. The work and the dipole are unchecked. About a fifth of the library was added after this comparison: most of its magnets, ordered alloys and semimetals, every crystal of over 24 atoms, and those with Pr, Nd or a noble gas.", "properties": {"valence offset": {"bar": "missed, with a mean error in a change of 0.92 eV, against a bar of 0.35 and 1.76 for predicting no change", "least_change_taken_as_resolved": "0.95 eV"}, "conduction offset": {"bar": "missed, with a mean error in a change of 0.70 eV, against a bar of 0.35 and 1.42 for predicting no change", "least_change_taken_as_resolved": "0.95 eV"}}}, "known_limit": "Our DFT code often warns that a k-mesh, which is shifted off Γ, lacks the crystal's symmetry. For 107 bulk crystals with that warning, the HSE06 gaps were within 0.1 eV of VASP's. Its effect on the slabs is untested.", "warnings": ["Nothing tests how far the two crystals would react in time, or whether this interface could be grown. Other faces, endings or oxygen contents can give very different values."], "caution": "Some of these results are doubtful; see the notes after them.", "substrate": {"formula": "Bi2GeTe4", "space_group": "R-3m", "lattice_lengths_A": [4.333, 4.333, 42.277], "face": "(0001)", "cells_in_the_ending": 1, "outer_planes_before_relaxing": "Te, Bi at 1.7 Å", "on_the_relaxed_bare_face": "each element's outermost atom lies at a depth of 0.0 Å for Te, 1.7 Å for Bi and 5.5 Å for Ge", "hse06_gap_eV": 0.11, "r2scan_rvv10_gap_without_spin_orbit_coupling_eV": 0.88, "spin_orbit_coupling_included": true, "bare_ionisation_energy_eV": 5.15, "bare_electron_affinity_eV": 5.04}, "film": {"formula": "WS2", "space_group": "P6_3/mmc", "lattice_lengths_A": [3.167, 3.167, 12.419], "face": "(0001)", "cells_in_the_ending": 1, "outer_planes_before_relaxing": "S, W at 1.6 Å", "on_the_relaxed_bare_face": "each element's outermost atom lies at a depth of 0.0 Å for S and 1.5 Å for W", "note": "The lattice lengths are the unstrained crystal's, and the bare levels the strained film's.", "hse06_gap_eV": 1.5, "r2scan_rvv10_gap_without_spin_orbit_coupling_eV": 1.11, "spin_orbit_coupling_included": true, "bare_ionisation_energy_eV": 5.64, "bare_electron_affinity_eV": 4.14}, "fit": "7 cells of WS₂(0001) on 4 of Bi₂GeTe₄(0001), with [1-540] along [1-210], in 65.0 Å² and 140 atoms; the film is strained by +3.4% and +3.4% in the plane and −1.1% along its normal", "values": {"valence_offset_eV": -0.43, "conduction_offset_eV": 0.96, "work_of_separation_J_per_m2": 0.26, "shortest_distance_across_A": 3.48, "interface_dipole_eV": 0.05, "alignment": "straddling (type I), with the lower conduction edge in Bi₂GeTe₄ and the higher valence edge in Bi₂GeTe₄"}, "standard_errors": {}, "definitions": {"valence_offset_eV": "The film's valence edge less the substrate's.", "conduction_offset_eV": "The film's conduction edge less the substrate's.", "work_of_separation_J_per_m2": "The energy to part the interface into two relaxed slabs, with the film still strained.", "shortest_distance_across_A": "The shortest distance between an atom of the substrate and one of the film.", "interface_dipole_eV": "How far joining raises the film's levels against the substrate's, from where a common vacuum level puts them."}, "search": ["the learned potential PET-MAD, with D3's dispersion, relaxed 32 placings, and has a work of separation of 0.28 J/m² for this one", "Bi₂GeTe₄ ends, before relaxing and in one cell of its face, in Te, Bi at 1.7 Å", "WS₂ ends, before relaxing and in one cell of its face, in S, W at 1.6 Å"], "other_endings": [], "bonding": "shortest distance across 3.48 Å (S–Te, the film's atom first); contacts within 1.17 times their covalent radii and 0.7 Å of both atoms' shortest: none", "structure": {"cell_A": [[8.665, 0.0, 0.0], [-4.333, 7.504, 0.0], [0.0, 0.0, 64.0]], "symbols": "Te Bi Te Ge Te Bi Te Te Bi Te Ge Te Bi Te Te Bi Te Ge Te Bi Te Te Bi Te Ge Te Bi Te Te Bi Te Ge Te Bi Te Te Bi Te Ge Te Bi Te Te Bi Te Ge Te Bi Te Te Bi Te Ge Te Bi Te S W S S W S S W S S W S S W S S W S S W S S W S S W S S W S S W S S W S S W S S W S S W S S W S S W S S W S S W S S W S S W S S W S S W S S W S S W S S W S S W S S W S", "substrate_atoms": 56, "positions_from_the_learned_potential_A": [[2.17, 1.25, 7.06], [-2.16, 3.75, 8.8], [0.0, 2.5, 10.91], [2.17, 1.25, 12.54], [-2.17, 3.75, 14.19], [0.0, 2.5, 16.28], [2.17, 1.25, 18.03], [2.17, 3.75, 21.15], [-0.0, 2.5, 22.9], [2.17, 1.25, 24.99], [0.0, 0.0, 26.64], [-0.0, 2.5, 28.27], [2.17, 1.24, 30.37], [0.01, 0.01, 32.13], [0.0, 5.0, 7.06], [0.01, 0.0, 8.8], [-2.16, 6.26, 10.91], [-0.0, 5.0, 12.54], [-4.33, 7.5, 14.19], [-2.17, 6.25, 16.28], [0.0, 5.0, 18.03], [-0.0, 7.5, 21.15], [-2.17, 6.25, 22.9], [-0.0, 5.0, 24.99], [-2.17, 3.75, 26.64], [-2.17, 6.26, 28.26], [-0.01, 5.01, 30.37], [-2.17, 3.76, 32.13], [6.5, 1.25, 7.06], [2.17, 3.75, 8.8], [4.33, 2.5, 10.91], [6.5, 1.25, 12.54], [2.17, 3.75, 14.19], [4.33, 2.5, 16.28], [6.5, 1.25, 18.03], [6.5, 3.75, 21.15], [4.33, 2.5, 22.9], [6.5, 1.25, 24.99], [4.33, -0.0, 26.64], [4.34, 2.51, 28.27], [6.5, 1.25, 30.4], [4.34, 0.0, 32.13], [4.34, 5.0, 7.06], [4.34, 0.0, 8.8], [2.17, 6.26, 10.91], [4.33, 5.0, 12.54], [-0.0, 7.5, 14.19], [2.17, 6.25, 16.28], [4.33, 5.0, 18.03], [4.33, 7.5, 21.15], [2.17, 6.25, 22.9], [4.33, 5.0, 24.99], [2.17, 3.75, 26.64], [2.16, 6.26, 28.27], [4.34, 5.01, 30.38], [2.16, 3.75, 32.08], [4.13, 3.43, 56.94], [4.75, 1.64, 55.41], [4.13, 3.43, 53.88], [4.74, 1.64, 50.82], [4.12, 3.43, 49.28], [4.74, 1.64, 47.75], [4.13, 3.43, 44.67], [4.75, 1.64, 43.14], [4.13, 3.43, 41.61], [4.74, 1.65, 38.55], [4.12, 3.44, 37.03], [4.74, 1.66, 35.48], [1.66, 5.57, 56.94], [2.27, 3.79, 55.41], [1.65, 5.58, 53.88], [2.27, 3.79, 50.82], [1.65, 5.57, 49.28], [2.27, 3.79, 47.75], [1.65, 5.57, 44.67], [2.27, 3.79, 43.14], [1.65, 5.57, 41.61], [2.26, 3.8, 38.56], [1.64, 5.58, 37.03], [2.26, 3.8, 35.51], [1.04, 2.36, 56.94], [1.65, 0.57, 55.41], [1.04, 2.36, 53.88], [1.65, 0.57, 50.82], [1.03, 2.36, 49.28], [1.65, 0.57, 47.75], [1.03, 2.36, 44.67], [1.65, 0.57, 43.14], [1.03, 2.36, 41.61], [1.64, 0.58, 38.55], [1.02, 2.36, 37.03], [1.65, 0.58, 35.48], [3.51, 0.21, 56.94], [-0.2, 5.93, 55.41], [3.51, 0.21, 53.88], [-0.21, 5.93, 50.82], [3.51, 0.21, 49.28], [-0.21, 5.93, 47.75], [3.51, 0.21, 44.67], [-0.2, 5.93, 43.14], [3.51, 0.21, 41.61], [-0.22, 5.94, 38.56], [3.5, 0.22, 37.02], [-0.22, 5.93, 35.48], [-1.44, 4.5, 56.94], [-0.82, 2.72, 55.41], [-1.44, 4.5, 53.88], [-0.83, 2.71, 50.82], [-1.45, 4.5, 49.28], [-0.83, 2.72, 47.75], [-1.44, 4.5, 44.67], [-0.82, 2.72, 43.14], [-1.44, 4.5, 41.61], [-0.84, 2.72, 38.55], [-1.46, 4.51, 37.02], [-0.83, 2.72, 35.48], [6.61, 1.29, 56.94], [2.89, 7.0, 55.41], [6.61, 1.29, 53.88], [2.89, 7.0, 50.82], [6.6, 1.29, 49.28], [2.89, 7.0, 47.75], [6.6, 1.29, 44.67], [2.89, 7.0, 43.14], [6.6, 1.29, 41.61], [2.88, 7.02, 38.56], [6.59, 1.29, 37.02], [2.87, 7.01, 35.49], [4.75, 6.65, 56.94], [5.37, 4.86, 55.41], [4.75, 6.65, 53.88], [5.36, 4.86, 50.82], [4.74, 6.65, 49.28], [5.36, 4.86, 47.75], [4.75, 6.65, 44.67], [5.37, 4.86, 43.14], [4.75, 6.65, 41.61], [5.36, 4.87, 38.56], [4.73, 6.66, 37.02], [5.35, 4.87, 35.49]], "relaxed_positions_A": [[2.17, 1.25, 7.06], [-2.16, 3.75, 8.8], [0.0, 2.5, 10.91], [2.17, 1.25, 12.54], [-2.17, 3.75, 14.19], [0.0, 2.5, 16.28], [2.17, 1.25, 18.03], [2.17, 3.75, 21.15], [0.0, 2.5, 22.9], [2.17, 1.25, 24.99], [0.0, 0.0, 26.64], [0.01, 2.49, 28.29], [2.16, 1.24, 30.35], [0.03, -0.0, 32.11], [0.0, 5.0, 7.06], [0.01, 0.0, 8.8], [-2.16, 6.26, 10.91], [0.0, 5.0, 12.54], [-4.33, 7.5, 14.19], [-2.17, 6.25, 16.28], [0.0, 5.0, 18.03], [0.0, 7.5, 21.15], [-2.17, 6.25, 22.9], [0.0, 5.0, 24.99], [-2.17, 3.75, 26.64], [-2.15, 6.25, 28.28], [-0.01, 5.01, 30.36], [-2.16, 3.75, 32.11], [6.5, 1.25, 7.06], [2.17, 3.75, 8.8], [4.33, 2.5, 10.91], [6.5, 1.25, 12.54], [2.17, 3.75, 14.19], [4.33, 2.5, 16.28], [6.5, 1.25, 18.03], [6.5, 3.75, 21.15], [4.33, 2.5, 22.9], [6.5, 1.25, 24.99], [4.33, 0.0, 26.64], [4.35, 2.5, 28.29], [6.5, 1.25, 30.39], [4.34, -0.01, 32.11], [4.34, 5.0, 7.06], [4.34, 0.0, 8.8], [2.17, 6.26, 10.91], [4.33, 5.0, 12.54], [0.0, 7.5, 14.19], [2.17, 6.25, 16.28], [4.33, 5.0, 18.03], [4.33, 7.5, 21.15], [2.17, 6.25, 22.9], [4.33, 5.0, 24.99], [2.17, 3.75, 26.64], [2.18, 6.25, 28.29], [4.34, 5.01, 30.36], [2.18, 3.74, 32.07], [4.12, 3.44, 57.01], [4.73, 1.66, 55.48], [4.12, 3.44, 53.94], [4.73, 1.65, 50.88], [4.11, 3.44, 49.35], [4.73, 1.66, 47.81], [4.11, 3.44, 44.74], [4.73, 1.66, 43.21], [4.12, 3.44, 41.68], [4.74, 1.65, 38.57], [4.12, 3.44, 37.06], [4.74, 1.66, 35.51], [1.64, 5.59, 57.01], [2.26, 3.8, 55.48], [1.64, 5.59, 53.94], [2.25, 3.8, 50.88], [1.63, 5.59, 49.35], [2.25, 3.8, 47.81], [1.64, 5.59, 44.74], [2.26, 3.8, 43.21], [1.64, 5.59, 41.68], [2.26, 3.79, 38.59], [1.64, 5.58, 37.06], [2.26, 3.79, 35.54], [1.02, 2.37, 57.01], [1.64, 0.58, 55.48], [1.02, 2.37, 53.94], [1.63, 0.58, 50.88], [1.02, 2.37, 49.35], [1.63, 0.58, 47.81], [1.02, 2.37, 44.74], [1.64, 0.58, 43.21], [1.02, 2.37, 41.68], [1.65, 0.57, 38.57], [1.03, 2.36, 37.05], [1.65, 0.58, 35.51], [3.5, 0.22, 57.01], [-0.22, 5.94, 55.48], [3.5, 0.23, 53.94], [-0.22, 5.94, 50.88], [3.49, 0.23, 49.35], [-0.22, 5.94, 47.81], [3.5, 0.23, 44.74], [-0.22, 5.94, 43.21], [3.5, 0.23, 41.68], [-0.22, 5.94, 38.58], [3.5, 0.22, 37.04], [-0.21, 5.93, 35.52], [-1.45, 4.51, 57.01], [-0.84, 2.73, 55.48], [-1.45, 4.51, 53.94], [-0.84, 2.73, 50.88], [-1.46, 4.51, 49.35], [-0.84, 2.73, 47.81], [-1.46, 4.51, 44.74], [-0.84, 2.73, 43.21], [-1.46, 4.51, 41.68], [-0.84, 2.72, 38.57], [-1.45, 4.51, 37.04], [-0.83, 2.72, 35.51], [6.59, 1.3, 57.01], [2.88, 7.02, 55.48], [6.59, 1.3, 53.94], [2.87, 7.01, 50.88], [6.59, 1.3, 49.35], [2.87, 7.02, 47.81], [6.59, 1.3, 44.74], [2.88, 7.02, 43.21], [6.59, 1.3, 41.68], [2.88, 7.01, 38.57], [6.59, 1.29, 37.04], [2.87, 7.0, 35.52], [4.74, 6.66, 57.01], [5.35, 4.87, 55.48], [4.74, 6.66, 53.94], [5.35, 4.87, 50.88], [4.73, 6.66, 49.35], [5.35, 4.87, 47.81], [4.73, 6.66, 44.74], [5.35, 4.87, 43.21], [4.73, 6.66, 41.68], [5.36, 4.87, 38.58], [4.74, 6.65, 37.04], [5.35, 4.87, 35.52]], "largest_force_eV_per_A": 0.031}, "notes_on_the_results": {"warnings": ["Spin–orbit coupling may close or invert Bi₂GeTe₄'s gap, so its edges may be out by a few tenths of an eV.", "The comparison with measurements had no search of the whole zone, and took every spin–orbit shift from r²SCAN, so it doesn't test how the edges of Bi₂GeTe₄ are found here."]}, "run_times": ["structure search with the learned potential PET-MAD and D3 (140 atoms): 172 s on 16 vCPUs (AMD EPYC).", "r²SCAN+rVV10 potentials and edges of a bulk crystal in our DFT code, 2 runs (6 to 7 atoms): 7 s each on 16 vCPUs (AMD EPYC).", "HSE06 band edges of a bulk crystal in our DFT code, 2 runs (6 to 7 atoms): 10 to 14 s each on 16 vCPUs (AMD EPYC).", "r²SCAN+rVV10 relaxation of a slab in our DFT code, 3 runs (56 to 140 atoms): 37 to 172 s each on 16 vCPUs (AMD EPYC).", "r²SCAN+rVV10 single point of a slab in our DFT code, 3 runs (56 to 140 atoms): 56 to 439 s each on 16 vCPUs (AMD EPYC).", "HSE06 band edges of Bi₂GeTe₄, at listed points and over the zone, in our DFT code (7 atoms): 21 s on 16 vCPUs (Intel Xeon).", "HSE06 band edges of Bi₂GeTe₄ over the zone, without and with spin–orbit coupling, each started from r²SCAN, in our DFT code (7 atoms): 93 s on 16 vCPUs (Intel Xeon).", "HSE06 band edges of WS₂, at listed points and over the zone, in our DFT code (6 atoms): 9 s on 16 vCPUs (AMD EPYC)."]}